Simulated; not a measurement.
{"material": "R-3c LaAlO₃(10-14) on Fd-3m Si(110)", "family": "junctions of semiconductors and insulators", "design": {"substrate": "Si", "film": "LaAlO3", "fit": 1}, "method": "One abrupt interface between two stoichiometric slabs in vacuum, at 0 K, with the film strained to the substrate. Indices are on the axes of each space group's standard setting. Each crystal was relaxed beforehand in r²SCAN+rVV10 in VASP. The learned potential PET-MAD ranked its faces and endings, and with D3 chose the arrangement, and but for magnetic metals and some other magnets set the film's thinning and inner displacements and each slab's far face, which DFT holds as they are. r²SCAN+rVV10 in our DFT code (PAW, 480 eV, dipole correction) relaxed up to 6 Å on each side of the interface, and the same atoms of each slab alone, for up to three pairs of endings. The values are those of the pair with the highest work of separation less the cost of its two cuts, which is the potential's less what the bare slabs gain in DFT. Band edges are those of the unstrained bulk crystals in HSE06, plus any spin–orbit shift from r²SCAN in VASP, lined up by the atoms' potentials in each slab's middle, and followed to the interface along any field there.", "check_against_measurements": {"summary": "The valence offsets were compared with published measurements on 103 pairs, whatever face was measured, and the conduction offsets on 40, many of them derived from measured gaps. They were 0.91 and 0.93 eV off (root mean square). Half of the valence offsets were within 0.38 eV, but 19 missed by over 1 eV, and the worst by 3.9 eV. Sorted afterwards, those with a face that is said to be made neutral by a partly filled plane, or with a warning of a field, did no better than predicting no change, and those with a gap of over 6 eV were about 1.2 eV off. The work and the dipole are unchecked. About a fifth of the library was added after this comparison: most of its magnets, ordered alloys and semimetals, every crystal of over 24 atoms, and those with Pr, Nd or a noble gas.", "properties": {"valence offset": {"bar": "missed, with a mean error in a change of 0.92 eV, against a bar of 0.35 and 1.76 for predicting no change", "least_change_taken_as_resolved": "0.95 eV"}, "conduction offset": {"bar": "missed, with a mean error in a change of 0.70 eV, against a bar of 0.35 and 1.42 for predicting no change", "least_change_taken_as_resolved": "0.95 eV"}}}, "known_limit": "Our DFT code often warns that a k-mesh, which is shifted off Γ, lacks the crystal's symmetry. For 107 bulk crystals with that warning, the HSE06 gaps were within 0.1 eV of VASP's. Its effect on the slabs is untested.", "warnings": ["Nothing tests how far the two crystals would react in time, or whether this interface could be grown. Other faces, endings or oxygen contents can give very different values."], "caution": "Some of these results are doubtful; see the notes after them.", "substrate": {"formula": "Si", "space_group": "Fd-3m", "lattice_lengths_A": [5.431, 5.431, 5.431], "face": "(110)", "cells_in_the_ending": 1, "outer_planes_before_relaxing": "Si₂, Si₂ at 1.9 Å", "hse06_gap_eV": 1.12, "r2scan_rvv10_gap_without_spin_orbit_coupling_eV": 0.72, "spin_orbit_coupling_included": false, "bare_ionisation_energy_eV": 5.53, "bare_electron_affinity_eV": 4.41}, "film": {"formula": "LaAlO3", "space_group": "R-3c", "lattice_lengths_A": [5.35, 5.35, 13.066], "face": "(10-14)", "cells_in_the_ending": 1, "outer_planes_before_relaxing": "O₂, La₂Al₂O₂ at 1.4 Å, O₄ at 2.7 Å (the cut goes through a plane of O₄, and leaves it partly filled, with O₂)", "on_the_relaxed_bare_face": "each element's outermost atom lies at a depth of 0.0 Å for O, 0.9 Å for La and 1.1 Å for Al", "note": "The lattice lengths are the unstrained crystal's, and the bare levels the strained film's.", "hse06_gap_eV": 5.24, "r2scan_rvv10_gap_without_spin_orbit_coupling_eV": 4.34, "spin_orbit_coupling_included": true, "bare_ionisation_energy_eV": 7.36, "bare_electron_affinity_eV": 2.12}, "fit": "1 cell of LaAlO₃(10-14) on 2 of Si(110), with [1-210] along [001], in 41.7 Å² and 122 atoms; the film is strained by +1.6% and +1.5% in the plane and −0.6% along its normal", "values": {"valence_offset_eV": -4.4, "conduction_offset_eV": -0.27, "work_of_separation_J_per_m2": 2.11, "shortest_distance_across_A": 1.75, "interface_dipole_eV": -2.57, "alignment": "staggered (type II), with the lower conduction edge in LaAlO₃ and the higher valence edge in Si"}, "standard_errors": {}, "definitions": {"valence_offset_eV": "The film's valence edge less the substrate's.", "conduction_offset_eV": "The film's conduction edge less the substrate's.", "work_of_separation_J_per_m2": "The energy to part the interface into two relaxed slabs, with the film still strained.", "shortest_distance_across_A": "The shortest distance between an atom of the substrate and one of the film.", "interface_dipole_eV": "How far joining raises the film's levels against the substrate's, from where a common vacuum level puts them."}, "search": ["the learned potential PET-MAD, with D3's dispersion, relaxed 30 placings of 3 pairs of endings, and has a work of separation of 2.37 J/m² for this one", "Si ends, before relaxing and in one cell of its face, in Si₂, Si₂ at 1.9 Å", "LaAlO₃ ends, before relaxing and in one cell of its face, in O₂, La₂Al₂O₂ at 1.4 Å, O₄ at 2.7 Å (the cut goes through a plane of O₄, and leaves it partly filled, with O₂)", "the far face of Si, away from the interface, is capped with hydrogen, which the count of atoms includes"], "other_endings": ["in the same DFT with LaAlO₃ ending in O₂, La₂Al₂O₂ at 1.3 Å, O₄ at 2.6 Å (the cut goes through a plane of O₄, and leaves it partly filled, with O₂), which ranks 0.07 J/m² behind: valence offset −3.84 eV, conduction offset +0.29 eV, dipole −1.92 eV and work of separation 1.85 J/m², with a bare ionisation energy of 7.45 eV for LaAlO₃ and O–Si nearest across (its joined cell's furthest atom, of O, moved 0.32 Å; less sure, for states deep in a bare slab's gap)", "in the same DFT with LaAlO₃ ending in another arrangement of the same planes, which ranks 0.15 J/m² behind: valence offset −3.90 eV, conduction offset +0.22 eV, dipole −1.84 eV and work of separation 1.92 J/m², with a bare ionisation energy of 7.59 eV for LaAlO₃ and O–Si nearest across (its joined cell's furthest atom, of O, moved 0.44 Å; less sure, for states deep in a bare slab's gap)"], "bonding": "shortest distance across 1.75 Å (O–Si, the film's atom first); contacts within 1.17 times their covalent radii and 0.7 Å of both atoms' shortest: O–Si 4.8 per nm² at 1.75–1.76 Å, La–Si 4.8 per nm² at 3.14–3.15 Å", "structure": {"cell_A": [[0.0, 5.431, 0.0], [-7.681, 0.0, 0.0], [0.0, 0.0, 56.0]], "symbols": "Si Si Si Si Si Si Si Si Si Si Si Si Si Si Si Si Si Si Si Si Si Si Si Si H H Si Si Si Si Si Si Si Si Si Si Si Si Si Si Si Si Si Si Si Si Si Si Si Si H H O O La La Al Al O O O O O O La La Al Al O O O O O O La La Al Al O O O O O O La La Al Al O O O O O O La La Al Al O O O O O O La La Al Al O O O O O O La La Al Al O O O O", "substrate_atoms": 52, "positions_from_the_learned_potential_A": [[-3.83, 1.35, 8.25], [-1.91, 0.02, 8.24], [-1.91, 4.08, 10.14], [-3.83, 2.72, 10.15], [-3.84, 1.36, 12.06], [-1.92, 0.0, 12.06], [-1.92, 4.07, 13.97], [-3.84, 2.72, 13.97], [-3.84, 1.36, 15.89], [-1.92, 0.0, 15.89], [-1.92, 4.07, 17.81], [-3.84, 2.72, 17.81], [-3.84, 1.36, 19.73], [-1.92, 0.0, 19.73], [-1.92, 4.07, 21.65], [-3.84, 2.72, 21.65], [-3.84, 1.36, 23.57], [-1.92, 0.0, 23.57], [-1.92, 4.08, 25.5], [-3.84, 2.72, 25.48], [-3.84, 1.37, 27.39], [-1.93, 0.01, 27.42], [-1.94, 3.99, 29.29], [-3.85, 2.57, 29.38], [-3.83, 2.22, 7.03], [-1.91, 4.58, 7.03], [-7.67, 1.35, 8.25], [-5.75, 0.02, 8.24], [-5.75, 4.08, 10.14], [-7.67, 2.72, 10.15], [-7.68, 1.36, 12.06], [-5.76, 0.0, 12.06], [-5.76, 4.07, 13.97], [0.0, 2.72, 13.97], [0.0, 1.36, 15.89], [-5.76, 0.0, 15.89], [-5.76, 4.07, 17.81], [0.0, 2.72, 17.81], [0.0, 1.36, 19.73], [-5.76, 0.0, 19.73], [-5.76, 4.07, 21.65], [-7.68, 2.72, 21.65], [-7.68, 1.36, 23.57], [-5.76, 0.0, 23.57], [-5.77, 4.07, 25.5], [-0.01, 2.72, 25.48], [-0.0, 1.37, 27.41], [-5.76, 0.01, 27.41], [-5.76, 3.98, 29.27], [-0.01, 2.6, 29.39], [-7.67, 2.22, 7.03], [-5.75, 4.58, 7.03], [-1.97, 5.29, 48.97], [-5.76, 5.26, 48.91], [-0.03, 0.78, 48.02], [-3.86, 0.83, 47.98], [-1.97, 3.8, 47.87], [-5.76, 3.77, 47.84], [-0.04, 3.63, 47.94], [-3.85, 3.44, 48.01], [-5.85, 2.15, 46.85], [-2.05, 4.91, 46.46], [-1.88, 2.23, 46.74], [-5.69, 4.82, 46.37], [-3.85, 3.59, 45.25], [-0.06, 3.59, 45.3], [-5.78, 0.92, 45.29], [-1.95, 0.9, 45.29], [-3.87, 1.06, 45.28], [-0.02, 0.8, 45.31], [-2.04, 4.98, 43.95], [-5.88, 2.4, 44.09], [-5.68, 5.13, 43.81], [-1.85, 2.25, 43.95], [-0.02, 0.91, 42.63], [-3.86, 0.91, 42.64], [-1.94, 3.63, 42.63], [-5.78, 3.63, 42.63], [-0.02, 3.78, 42.65], [-3.86, 3.48, 42.62], [-5.89, 2.18, 41.4], [-2.03, 5.07, 41.4], [-1.82, 2.36, 41.22], [-5.68, 4.9, 41.22], [-3.86, 3.63, 39.98], [-0.02, 3.63, 39.98], [-5.77, 0.91, 39.98], [-1.93, 0.91, 39.98], [-3.85, 1.06, 39.99], [-0.02, 0.76, 39.97], [-2.04, 4.89, 38.74], [-5.86, 2.36, 38.74], [-5.65, 5.08, 38.57], [-1.83, 2.18, 38.56], [-0.01, 0.91, 37.33], [-3.85, 0.91, 37.33], [-1.93, 3.63, 37.33], [-5.77, 3.63, 37.33], [-0.0, 3.78, 37.34], [-3.85, 3.48, 37.31], [-5.85, 2.27, 35.96], [-2.0, 5.07, 36.08], [-1.84, 2.38, 35.85], [-5.69, 4.96, 35.96], [-3.85, 3.64, 34.75], [-7.67, 3.65, 34.73], [-5.77, 0.89, 34.65], [-1.92, 0.9, 34.66], [-3.84, 1.02, 34.65], [-0.01, 0.82, 34.66], [-1.98, 4.87, 33.48], [-5.82, 2.08, 33.13], [-5.7, 4.94, 33.4], [-1.87, 2.01, 33.05], [-7.68, 0.71, 31.99], [-3.84, 0.75, 32.01], [-1.93, 3.6, 32.16], [-5.75, 3.62, 32.15], [-0.0, 3.67, 32.24], [-3.84, 3.52, 32.23], [-1.95, 4.84, 30.8], [-5.73, 4.84, 30.77]], "relaxed_positions_A": [[-3.83, 1.35, 8.25], [-1.91, 0.02, 8.24], [-1.91, 4.08, 10.14], [-3.83, 2.72, 10.15], [-3.84, 1.36, 12.06], [-1.92, 0.0, 12.06], [-1.92, 4.07, 13.97], [-3.84, 2.72, 13.97], [-3.84, 1.36, 15.89], [-1.92, 0.0, 15.89], [-1.92, 4.07, 17.81], [-3.84, 2.72, 17.81], [-3.84, 1.36, 19.73], [-1.92, 0.0, 19.73], [-1.92, 4.07, 21.65], [-3.84, 2.72, 21.65], [-3.84, 1.36, 23.57], [-1.92, 0.0, 23.57], [-1.92, 4.08, 25.5], [-3.84, 2.72, 25.49], [-3.84, 1.37, 27.4], [-1.92, 0.01, 27.43], [-1.94, 4.0, 29.29], [-3.85, 2.59, 29.4], [-3.83, 2.22, 7.03], [-1.91, 4.58, 7.03], [-7.67, 1.35, 8.25], [-5.75, 0.02, 8.24], [-5.75, 4.08, 10.14], [-7.67, 2.72, 10.15], [-7.68, 1.36, 12.06], [-5.76, 0.0, 12.06], [-5.76, 4.07, 13.97], [0.0, 2.72, 13.97], [0.0, 1.36, 15.89], [-5.76, 0.0, 15.89], [-5.76, 4.07, 17.81], [0.0, 2.72, 17.81], [0.0, 1.36, 19.73], [-5.76, 0.0, 19.73], [-5.76, 4.07, 21.65], [-7.68, 2.72, 21.65], [-7.68, 1.36, 23.57], [-5.76, 0.0, 23.57], [-5.77, 4.07, 25.5], [-0.0, 2.71, 25.5], [-0.0, 1.37, 27.42], [-5.76, 0.02, 27.42], [-5.75, 4.0, 29.27], [0.01, 2.62, 29.41], [-7.67, 2.22, 7.03], [-5.75, 4.58, 7.03], [-1.97, 5.27, 48.96], [-5.76, 5.25, 48.9], [-0.03, 0.77, 48.02], [-3.86, 0.82, 47.97], [-1.97, 3.78, 47.87], [-5.77, 3.76, 47.83], [-0.04, 3.61, 47.94], [-3.86, 3.42, 48.0], [-5.85, 2.13, 46.84], [-2.05, 4.89, 46.45], [-1.88, 2.21, 46.73], [-5.69, 4.8, 46.36], [-3.85, 3.58, 45.24], [-0.06, 3.58, 45.29], [-5.78, 0.9, 45.28], [-1.95, 0.89, 45.28], [-3.87, 1.05, 45.28], [-0.02, 0.79, 45.3], [-2.05, 4.96, 43.94], [-5.88, 2.38, 44.09], [-5.68, 5.12, 43.8], [-1.85, 2.24, 43.95], [-0.02, 0.9, 42.63], [-3.87, 0.9, 42.63], [-1.94, 3.61, 42.63], [-5.78, 3.61, 42.63], [-0.02, 3.76, 42.64], [-3.87, 3.46, 42.62], [-5.89, 2.16, 41.39], [-2.03, 5.06, 41.39], [-1.82, 2.35, 41.21], [-5.68, 4.88, 41.21], [-3.86, 3.61, 39.97], [-0.02, 3.61, 39.98], [-5.78, 0.9, 39.97], [-1.93, 0.9, 39.97], [-3.85, 1.05, 39.99], [-0.02, 0.75, 39.96], [-2.04, 4.88, 38.74], [-5.87, 2.34, 38.74], [-5.65, 5.06, 38.56], [-1.83, 2.17, 38.56], [-0.01, 0.9, 37.32], [-3.85, 0.9, 37.32], [-1.93, 3.61, 37.32], [-5.77, 3.61, 37.32], [-0.0, 3.76, 37.33], [-3.85, 3.46, 37.31], [-5.86, 2.24, 35.98], [-2.02, 5.1, 36.12], [-1.83, 2.38, 35.85], [-5.68, 4.95, 35.98], [-3.85, 3.6, 34.71], [-7.66, 3.61, 34.69], [-5.77, 0.87, 34.65], [-1.92, 0.88, 34.65], [-3.84, 1.04, 34.68], [-0.01, 0.79, 34.69], [-1.99, 4.82, 33.53], [-5.84, 2.09, 33.15], [-5.69, 4.92, 33.42], [-1.85, 1.99, 33.04], [-7.67, 0.72, 31.93], [-3.84, 0.77, 31.96], [-1.93, 3.61, 32.17], [-5.75, 3.63, 32.15], [-0.0, 3.69, 32.25], [-3.84, 3.49, 32.25], [-1.96, 4.87, 30.82], [-5.72, 4.87, 30.78]], "largest_force_eV_per_A": 0.024}, "notes_on_the_results": {"warnings": ["Alone, the slab of Si has states deep in its gap, as a face that isn't fully reconstructed does. Its bare levels, the dipole and the work may therefore be far from a real surface's, and so may the line-up where the crystals hardly bond.", "LaAlO₃'s bare levels, and so the dipole, are those of its partly filled plane, and may be far from a real surface's. So may the line-up, where the crystals hardly bond."]}, "run_times": ["structure search with the learned potential PET-MAD and D3 (122 atoms): 330 s on 16 vCPUs (AMD EPYC).", "r²SCAN+rVV10 potentials and edges of a bulk crystal in our DFT code, 2 runs (2 to 10 atoms): 5 to 9 s each on 16 vCPUs (Intel Xeon).", "HSE06 band edges of a bulk crystal in our DFT code, 2 runs (2 to 10 atoms): 6 s each on 16 vCPUs (AMD EPYC, Intel Xeon).", "r²SCAN+rVV10 relaxation of a slab in our DFT code, 7 runs (52 to 122 atoms): 38 to 240 s each on 16 vCPUs (AMD EPYC, Intel Xeon).", "r²SCAN+rVV10 single point of a slab in our DFT code, 7 runs (52 to 122 atoms): 16 to 102 s each on 16 vCPUs (AMD EPYC, Intel Xeon)."]}